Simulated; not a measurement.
{"material": "Pnnm InS(010) on I4/mmm Sm₂O₂Te(101)", "family": "junctions of semiconductors and insulators", "design": {"substrate": "Sm2O2Te", "film": "InS", "fit": 1}, "method": "One abrupt interface between two stoichiometric slabs in vacuum, at 0 K, with the film strained to the substrate. Indices are on the axes of each space group's standard setting. Each crystal was relaxed beforehand in r²SCAN+rVV10 in VASP. The learned potential PET-MAD ranked its faces and endings, and with D3 chose the arrangement, and but for magnetic metals and some other magnets set the film's thinning and inner displacements and each slab's far face, which DFT holds as they are. r²SCAN+rVV10 in our DFT code (PAW, 480 eV, dipole correction) relaxed up to 6 Å on each side of the interface, and the same atoms of each slab alone, for up to three pairs of endings. The values are those of the pair with the highest work of separation less the cost of its two cuts, which is the potential's less what the bare slabs gain in DFT. Band edges are those of the unstrained bulk crystals in HSE06, plus any spin–orbit shift from r²SCAN in VASP, lined up by the atoms' potentials in each slab's middle, and followed to the interface along any field there.", "check_against_measurements": {"summary": "The valence offsets were compared with published measurements on 103 pairs, whatever face was measured, and the conduction offsets on 40, many of them derived from measured gaps. They were 0.91 and 0.93 eV off (root mean square). Half of the valence offsets were within 0.38 eV, but 19 missed by over 1 eV, and the worst by 3.9 eV. Sorted afterwards, those with a face that is said to be made neutral by a partly filled plane, or with a warning of a field, did no better than predicting no change, and those with a gap of over 6 eV were about 1.2 eV off. The work and the dipole are unchecked. About a fifth of the library was added after this comparison: most of its magnets, ordered alloys and semimetals, every crystal of over 24 atoms, and those with Pr, Nd or a noble gas.", "properties": {"valence offset": {"bar": "missed, with a mean error in a change of 0.92 eV, against a bar of 0.35 and 1.76 for predicting no change", "least_change_taken_as_resolved": "0.95 eV"}, "conduction offset": {"bar": "missed, with a mean error in a change of 0.70 eV, against a bar of 0.35 and 1.42 for predicting no change", "least_change_taken_as_resolved": "0.95 eV"}}}, "known_limit": "Where our DFT code holds a lanthanide's 4f shell in the core, it uses pslibrary's PAW files with an added f projector. That projector was set by agreement with VASP, so a repeat in VASP isn't wholly independent.", "warnings": ["The 4f electrons of Sm are held in the core, as for a trivalent atom, by pslibrary's PAW files with an added f projector that was set by agreement with VASP.", "Nothing tests how far the two crystals would react in time, or whether this interface could be grown. Other faces, endings or oxygen contents can give very different values."], "caution": "Some of these results are doubtful; see the notes after them.", "substrate": {"formula": "Sm2O2Te", "space_group": "I4/mmm", "lattice_lengths_A": [3.991, 3.991, 12.676], "face": "(101)", "cells_in_the_ending": 1, "outer_planes_before_relaxing": "Sm, O at 0.3 Å, Te at 1.3 Å, O at 2.2 Å", "on_the_relaxed_bare_face": "each element's outermost atom lies at a depth of 0.0 Å for Sm, 0.0 Å for O and 1.0 Å for Te", "hse06_gap_eV": 2.03, "r2scan_rvv10_gap_without_spin_orbit_coupling_eV": 1.81, "spin_orbit_coupling_included": true, "bare_ionisation_energy_eV": 3.18, "bare_electron_affinity_eV": 1.15}, "film": {"formula": "InS", "space_group": "Pnnm", "lattice_lengths_A": [4.488, 10.7, 3.954], "face": "(010)", "cells_in_the_ending": 1, "outer_planes_before_relaxing": "S, In at 0.4 Å, In at 2.9 Å", "on_the_relaxed_bare_face": "each element's outermost atom lies at a depth of 0.0 Å for S and 1.0 Å for In", "note": "The lattice lengths are the unstrained crystal's, and the bare levels the strained film's.", "hse06_gap_eV": 1.89, "r2scan_rvv10_gap_without_spin_orbit_coupling_eV": 1.48, "spin_orbit_coupling_included": true, "bare_ionisation_energy_eV": 6.87, "bare_electron_affinity_eV": 4.98}, "fit": "3 cells of InS(010) on 2 of Sm₂O₂Te(101), with [001] along [010], in 53.0 Å² and 110 atoms; the film is strained by +0.9% and −1.3% in the plane and +0.8% along its normal", "values": {"valence_offset_eV": -1.58, "conduction_offset_eV": -1.72, "work_of_separation_J_per_m2": 0.66, "shortest_distance_across_A": 2.89, "interface_dipole_eV": 2.11, "alignment": "staggered (type II), with the lower conduction edge in InS and the higher valence edge in Sm₂O₂Te"}, "standard_errors": {"valence_offset_eV": 0.06, "conduction_offset_eV": 0.06, "interface_dipole_eV": 0.06}, "definitions": {"valence_offset_eV": "The film's valence edge less the substrate's.", "conduction_offset_eV": "The film's conduction edge less the substrate's.", "work_of_separation_J_per_m2": "The energy to part the interface into two relaxed slabs, with the film still strained.", "shortest_distance_across_A": "The shortest distance between an atom of the substrate and one of the film.", "interface_dipole_eV": "How far joining raises the film's levels against the substrate's, from where a common vacuum level puts them.", "standard_errors": "Rough allowances for tied endings, a field in a slab, charge in r²SCAN's bands or a semimetal's gap on the k-mesh. They aren't statistical, and leave out the method's own error."}, "search": ["the learned potential PET-MAD, with D3's dispersion, relaxed 32 placings, and has a work of separation of 0.81 J/m² for this one", "Sm₂O₂Te ends, before relaxing and in one cell of its face, in Sm, O at 0.3 Å, Te at 1.3 Å, O at 2.2 Å", "InS ends, before relaxing and in one cell of its face, in S, In at 0.4 Å, In at 2.9 Å", "the potential has no spin, and was given Y in place of Sm"], "other_endings": [], "bonding": "shortest distance across 2.89 Å (S–Sm, the film's atom first); contacts within 1.17 times their covalent radii and 0.7 Å of both atoms' shortest: S–Sm 5.7 per nm² at 2.89–3.00 Å", "structure": {"cell_A": [[3.991, 0.0, 0.0], [0.0, 13.289, 0.0], [0.0, 0.0, 60.48]], "symbols": "Sm O Te O Sm Sm O Te O Sm Sm O Te O Sm Sm O Te O Sm Sm O Te O Sm Sm O Te O Sm Sm O Te O Sm Sm O Te O Sm Sm O Te O Sm Sm O Te O Sm S In In S S In In S S In In S S In In S S In In S S In In S S In In S S In In S S In In S S In In S S In In S S In In S S In In S S In In S S In In S", "substrate_atoms": 50, "positions_from_the_learned_potential_A": [[0.0, 0.41, 7.65], [2.0, 1.35, 7.67], [3.99, 4.7, 8.58], [3.99, 1.15, 9.61], [2.0, 2.17, 9.78], [2.0, 6.14, 11.12], [2.0, 0.57, 11.39], [-0.0, 3.6, 12.28], [2.0, 6.62, 13.23], [2.0, 1.06, 13.57], [2.0, 4.94, 14.79], [-0.0, 6.02, 15.13], [-0.0, 2.4, 16.08], [2.0, 5.42, 17.03], [3.99, 6.5, 17.38], [2.0, 3.74, 18.6], [-0.0, 4.82, 18.94], [-0.0, 1.2, 19.89], [1.99, 4.2, 20.76], [3.99, 5.26, 21.09], [1.99, 2.64, 22.42], [3.99, 3.64, 22.58], [3.98, 0.08, 23.52], [2.0, 3.43, 24.47], [3.99, 4.29, 24.67], [2.0, 7.06, 7.65], [0.0, 7.99, 7.67], [1.99, 11.35, 8.58], [2.0, 7.79, 9.61], [3.99, 8.81, 9.78], [3.99, 12.78, 11.12], [0.0, 7.22, 11.39], [2.0, 10.24, 12.28], [-0.0, 13.26, 13.23], [3.99, 7.7, 13.57], [0.0, 11.58, 14.79], [2.0, 12.66, 15.13], [2.0, 9.04, 16.08], [-0.0, 12.06, 17.03], [2.0, 13.15, 17.38], [0.0, 10.38, 18.6], [2.0, 11.47, 18.94], [2.0, 7.84, 19.89], [3.99, 10.84, 20.77], [1.99, 11.91, 21.08], [3.99, 9.28, 22.46], [1.99, 10.29, 22.59], [1.97, 6.73, 23.42], [3.99, 10.11, 24.53], [1.99, 11.06, 24.61], [3.98, 12.32, 52.83], [1.99, 0.08, 51.86], [2.0, 10.26, 49.42], [0.0, 11.84, 49.08], [2.0, 0.76, 46.98], [0.0, 12.47, 46.62], [0.0, 11.47, 44.03], [2.0, 9.89, 43.67], [0.0, 12.11, 41.59], [2.0, 0.39, 41.23], [2.0, 10.25, 38.64], [0.0, 11.83, 38.28], [2.0, 0.76, 36.2], [0.0, 12.47, 35.84], [0.0, 11.47, 33.25], [2.0, 9.89, 32.89], [0.01, 12.34, 30.79], [2.0, 0.7, 30.42], [0.01, 10.8, 28.58], [2.0, 12.06, 27.28], [3.98, 7.89, 52.83], [1.99, 8.94, 51.86], [2.0, 5.83, 49.42], [0.0, 7.41, 49.08], [2.0, 9.62, 46.98], [0.0, 8.04, 46.62], [0.0, 7.04, 44.03], [2.0, 5.46, 43.67], [0.0, 7.68, 41.59], [2.0, 9.25, 41.23], [2.0, 5.82, 38.64], [0.0, 7.4, 38.28], [2.0, 9.62, 36.2], [0.0, 8.04, 35.84], [0.0, 7.04, 33.25], [2.0, 5.46, 32.89], [0.0, 7.56, 30.76], [2.0, 9.22, 30.34], [1.95, 5.68, 27.92], [3.96, 6.42, 26.66], [3.98, 3.46, 52.83], [1.99, 4.51, 51.86], [2.0, 1.4, 49.42], [0.0, 2.98, 49.08], [2.0, 5.19, 46.98], [0.0, 3.61, 46.62], [0.0, 2.61, 44.03], [2.0, 1.03, 43.67], [0.0, 3.25, 41.59], [2.0, 4.82, 41.23], [2.0, 1.4, 38.64], [0.0, 2.97, 38.28], [2.0, 5.19, 36.2], [0.0, 3.61, 35.84], [0.0, 2.61, 33.25], [2.0, 1.03, 32.89], [0.0, 3.23, 30.8], [2.0, 4.81, 30.51], [2.01, 1.34, 27.75], [0.01, 2.59, 27.01]], "relaxed_positions_A": [[0.0, 0.41, 7.65], [2.0, 1.35, 7.67], [3.99, 4.7, 8.58], [3.99, 1.15, 9.61], [2.0, 2.17, 9.78], [2.0, 6.14, 11.12], [2.0, 0.57, 11.39], [0.0, 3.6, 12.28], [2.0, 6.62, 13.23], [2.0, 1.06, 13.57], [2.0, 4.94, 14.79], [0.0, 6.02, 15.13], [0.0, 2.4, 16.08], [2.0, 5.42, 17.03], [3.99, 6.5, 17.38], [2.0, 3.74, 18.6], [0.0, 4.82, 18.94], [0.0, 1.2, 19.89], [2.0, 4.2, 20.82], [3.99, 5.32, 21.16], [2.0, 2.61, 22.55], [3.99, 3.69, 22.72], [3.99, 0.14, 23.61], [2.0, 3.41, 24.67], [3.99, 4.34, 24.88], [2.0, 7.06, 7.65], [0.0, 7.99, 7.67], [1.99, 11.35, 8.58], [2.0, 7.79, 9.61], [3.99, 8.81, 9.78], [3.99, 12.78, 11.12], [0.0, 7.22, 11.39], [2.0, 10.24, 12.28], [0.0, 13.26, 13.23], [3.99, 7.7, 13.57], [0.0, 11.58, 14.79], [2.0, 12.66, 15.13], [2.0, 9.04, 16.08], [0.0, 12.06, 17.03], [2.0, 13.15, 17.38], [0.0, 10.38, 18.6], [2.0, 11.47, 18.94], [2.0, 7.84, 19.89], [3.99, 10.86, 20.83], [2.0, 11.98, 21.16], [3.99, 9.27, 22.57], [2.0, 10.34, 22.72], [2.0, 6.77, 23.49], [3.99, 10.08, 24.71], [2.0, 11.08, 24.83], [3.98, 12.35, 53.07], [1.99, 0.11, 52.1], [2.0, 10.29, 49.65], [0.0, 11.87, 49.32], [2.0, 0.79, 47.22], [0.0, 12.5, 46.86], [0.0, 11.5, 44.27], [2.0, 9.92, 43.91], [0.0, 12.14, 41.83], [2.0, 0.43, 41.47], [2.0, 10.29, 38.88], [0.0, 11.86, 38.52], [2.0, 0.79, 36.44], [0.0, 12.5, 36.08], [0.0, 11.5, 33.49], [2.0, 9.92, 33.13], [0.0, 12.39, 31.06], [2.0, 0.75, 30.66], [0.01, 10.83, 28.87], [2.0, 12.08, 27.55], [3.98, 7.92, 53.07], [1.99, 8.97, 52.1], [2.0, 5.86, 49.65], [0.0, 7.44, 49.32], [2.0, 9.65, 47.22], [0.0, 8.07, 46.86], [0.0, 7.07, 44.27], [2.0, 5.49, 43.91], [0.0, 7.71, 41.83], [2.0, 9.29, 41.47], [2.0, 5.86, 38.88], [0.0, 7.43, 38.52], [2.0, 9.65, 36.44], [0.0, 8.07, 36.08], [0.0, 7.07, 33.49], [2.0, 5.49, 33.13], [0.0, 7.59, 31.02], [2.0, 9.25, 30.58], [1.99, 5.9, 28.19], [3.98, 6.58, 26.89], [3.98, 3.49, 53.07], [1.99, 4.54, 52.1], [2.0, 1.43, 49.65], [0.0, 3.01, 49.32], [2.0, 5.22, 47.22], [0.0, 3.64, 46.86], [0.0, 2.64, 44.27], [2.0, 1.06, 43.91], [0.0, 3.28, 41.83], [2.0, 4.86, 41.47], [2.0, 1.43, 38.88], [0.0, 3.0, 38.52], [2.0, 5.22, 36.44], [0.0, 3.64, 36.08], [0.0, 2.64, 33.49], [2.0, 1.06, 33.13], [0.0, 3.28, 31.04], [2.0, 4.86, 30.73], [2.0, 1.35, 27.97], [0.01, 2.61, 27.25]], "largest_force_eV_per_A": 0.069}, "notes_on_the_results": {"warnings": ["The slab of Sm₂O₂Te carries a field, by which its levels are put 0.38 eV higher at the interface than in its middle. The values are less sure for that.", "The joined cell has next to no gap in r²SCAN, so the offsets depend on how the states there are filled.", "The joined cell has rearranged, moving an atom of In in InS by 2.2 Å, and another search could end elsewhere.", "Alone, the slab of InS has rearranged, moving an atom of S by 1.8 Å. Its bare levels are that slab's, and the work is measured against it."]}, "run_times": ["structure search with the learned potential PET-MAD and D3 (110 atoms): 181 s on 16 vCPUs (AMD EPYC).", "r²SCAN+rVV10 potentials and edges of a bulk crystal in our DFT code, 2 runs (5 to 8 atoms): 10 to 14 s each on 16 vCPUs (Intel Xeon).", "HSE06 band edges of a bulk crystal in our DFT code (5 atoms): 119 s on 16 vCPUs (AMD EPYC).", "HSE06 band edges of a bulk crystal in our DFT code (8 atoms): 8 s on 16 vCPUs (AMD EPYC).", "r²SCAN+rVV10 relaxation of a slab in our DFT code, 3 runs (50 to 110 atoms): 51 to 720 s each on 16 vCPUs (AMD EPYC).", "r²SCAN+rVV10 single point of a slab in our DFT code, 3 runs (50 to 110 atoms): 19 to 337 s each on 16 vCPUs (AMD EPYC, Intel Xeon)."]}